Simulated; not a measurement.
{"formula": "ZrAs2O7", "space_group": "C2/c", "property": "orbital make-up of the electronic states", "method": {"name": "r²SCAN, with Löwdin's projections of the states", "program": "our DFT code", "known_error": "In our tests on 61 crystals, our DFT code and VASP agreed within 0.05 eV on a centre and 1 point on a share nine times in ten, but another choice of orbitals often changes a share by 10 to 60% of itself, and typically moves a centre by 0.1 eV, or by 0.3 for an early metal's d and 0.7 for a metal's p."}, "notes": ["Our DFT code projects the states on free atoms' orbitals, made orthogonal by Löwdin's method, and our own script averages over energy, so counts and shares are approximate.", "A shell's centre is the mean energy of the middle 80% of its filled states, over all its element's atoms, and its marks are the means around their 10% and 90% points. Its count includes its share of the bonds, so a formally empty shell has one too.", "What a shell has below the lowest energy that is counted, as in the 2s bands of N, O and F, is left out, so its count can be short.", "Energies are from the valence-band top, and states are counted down to −12 eV, or −17 for As 4s. A shell may have gaps between its marks, so its centre is a mean and needn't be a level. Weight in a distant band can pull a mark far out, and the centre too.", "The shares of the highest filled and the lowest empty state are means over any states that are degenerate with them. Those within 0.3 eV can differ, since a flatter band nearby can outweigh that state.", "The rest of the states lies in shells that aren't named, such as most elements' outer s, or in no orbital, as between the atoms. Most metals' empty p shells aren't projected on, so their neighbours' counts and shares take in part of that weight.", "The remaining notes are on the crystal's structure and ground state.", "The gap in r²SCAN is typically 20 to 30% too narrow, by our tests."], "values": {"filled_shells": {"Zr 4d": {"electrons_per_atom": 1.7, "centre_eV": -3.16, "lower_mark_eV": -6.5, "upper_mark_eV": -1.2}, "As 4s": {"electrons_per_atom": 0.5, "centre_eV": -8.45, "lower_mark_eV": -9.3, "upper_mark_eV": -6.8}, "As 4p": {"electrons_per_atom": 1.1, "centre_eV": -4.57, "lower_mark_eV": -6.4, "upper_mark_eV": -2.3}, "O 2p": {"electrons_per_atom": 4.9, "centre_eV": -2.11, "lower_mark_eV": -5.7, "upper_mark_eV": -0.4}}, "shares_within_0.3_eV_of_the_valence_band_top_percent": {"O 2p": 98, "the rest": 1}, "shares_within_0.3_eV_of_the_conduction_band_bottom_percent": {"Zr 4d": 40, "As 4s": 25, "O 2p": 17, "As 4p": 3, "the rest": 15}, "shares_of_the_highest_filled_state_percent": {"O 2p": 98, "the rest": 1}, "shares_of_the_lowest_empty_state_percent": {"Zr 4d": 42, "As 4s": 26, "O 2p": 15, "As 4p": 2, "the rest": 14}}, "structure": {"cell": {"a": 7.156, "b": 8.314, "c": 9.847, "beta": 103.07}, "sites": [["Zr", "4a", 0, 0, 0], ["As", "8f", 0.1892, 0.3633, 0.2017], ["O", "4e", 0, 0.4651, 0.25], ["O", "8f", 0.1042, 0.1884, 0.1319], ["O", "8f", 0.1446, 0.1599, 0.6508], ["O", "8f", 0.2411, 0.0184, 0.9135]], "relaxed_in": "r²SCAN", "starting_structure": "a guess, made by putting other elements into another crystal's structure, and relaxing or resizing it with learned potentials"}, "ground_state": {"method": "r²SCAN", "program": "our DFT code", "energy_above_hull_meV_per_atom": 0, "magnetic_order": "none"}, "run_times": {"this_property": ["Our DFT code, r²SCAN single point with density of states (20 atoms, 75 k-points, 726-point k-mesh for the density of states): 33 s on 16 vCPUs (AMD EPYC)."]}}